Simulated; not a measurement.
{"series": "Paramagnetic pairs with a vacancy of Si in silicon, at the charge -1", "what_changes": "its partner (a small v is a vacancy)", "about": "These values are gathered from the members' own records, and the series may have further members that aren't given here. A pair of members is compared in the methods that have both. The methods disagree on it if two put it in opposite orders, each by more than any stated margin, and it's otherwise too close to tell if one is within that margin. Signs are counted likewise. A percentage is null where the mean size is within the margin. Agreement between methods doesn't show that they're right.", "quantities": [{"quantity": "the principal hyperfine coupling of ²⁹Si, for the shell and along the axis where it's largest in HSE06, in MHz", "methods_and_checks": ["These are calculated by DFT in VASP, in HSE06, a dielectric-dependent PBE0, r²SCAN and PBEsol, all at HSE06's static structure, with no spin–orbit coupling. Even in the hybrids, a small isotropic part can be off by tens of per cent or more for that reason, as each record's tests on radicals show. Each cell has one k-point. For the same spin density a coupling goes as 1/S. Against measured couplings, HSE06's median error in size was 7% for nuclei other than transition-metal guests' own, which passed our check, and 39% for those, which missed it: d³ and d⁵ ions were too small, and the d⁷ and d⁸ ions of Co, Ni and Cu too large."], "members": [{"member": "Al_Si, S = 1", "note": "another state is close; its own record has a further note. The energy changes little in HSE06 as the spin is shared otherwise among its atoms, so a real centre may share it otherwise, or show an average.", "HSE06": -160.0, "DD-PBE0": -139.0, "r²SCAN": -158.0, "PBEsol": -122.0}, {"member": "B_Si, S = 1", "HSE06": -280.0, "DD-PBE0": -256.0, "r²SCAN": -286.0, "PBEsol": -232.0}, {"member": "Bi_Si, S = 1", "note": "another state is close", "HSE06": -205.0, "DD-PBE0": -183.0, "r²SCAN": -204.0, "PBEsol": -166.0}, {"member": "C_Si, S = 1/2", "HSE06": -415.0, "DD-PBE0": -368.0, "r²SCAN": -440.0, "PBEsol": -318.0}, {"member": "F_i, S = 1", "HSE06": -276.0, "DD-PBE0": -248.0, "r²SCAN": -276.0, "PBEsol": -206.0}, {"member": "Ga_Si, S = 1", "HSE06": -266.0, "DD-PBE0": -243.0, "r²SCAN": -272.0, "PBEsol": -220.0}, {"member": "Ge_Si, S = 3/2", "note": "another state is close", "HSE06": -184.0, "DD-PBE0": -168.0, "r²SCAN": -190.0, "PBEsol": -152.0}, {"member": "H_i, S = 1", "note": "another state is close", "HSE06": -264.0, "DD-PBE0": -241.0, "r²SCAN": -269.0, "PBEsol": -218.0}, {"member": "In_Si, S = 1", "HSE06": -119.0, "DD-PBE0": -106.0, "r²SCAN": -118.0, "PBEsol": -94.2}, {"member": "O_i, S = 1/2", "HSE06": -458.0, "DD-PBE0": -406.0, "r²SCAN": -447.0}, {"member": "S_Si, S = 1/2", "note": "its one k-point may be rough. In PBEsol this coupling differs between the one k-point and a mesh by 48% of the larger.", "HSE06": -557.0, "DD-PBE0": -501.0, "r²SCAN": -544.0}, {"member": "Se_Si, S = 1/2", "note": "its one k-point may be rough. In PBEsol this coupling differs between the one k-point and a mesh by 29% of the larger.", "HSE06": -536.0, "DD-PBE0": -484.0, "r²SCAN": -527.0}, {"member": "Sn_Si, S = 1/2", "note": "its one k-point may be rough. In PBEsol this coupling differs between the one k-point and a mesh by 21% of the larger.", "HSE06": -188.0, "DD-PBE0": -158.0, "r²SCAN": -189.0, "PBEsol": -132.0}, {"member": "Te_Si, S = 1/2", "HSE06": -397.0, "DD-PBE0": -350.0, "r²SCAN": -381.0, "PBEsol": -298.0}, {"member": "Zn_Si, S = 1/2", "note": "In PBEsol this coupling differs between the one k-point and a mesh by 19% of the larger.", "HSE06": -292.0, "DD-PBE0": -263.0, "r²SCAN": -288.0, "PBEsol": -214.0}, {"member": "v_Si, S = 1/2", "note": "another state is close; has opposed spins; no value for PBEsol, whose state differs from HSE06's; its own record has a further note; perhaps not the lowest state", "HSE06": -442.0}]}]}